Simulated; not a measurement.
{"material": "P-3m1 MgI₂(0001) on F-43m CdS(111)A", "family": "junctions of semiconductors and insulators", "design": {"substrate": "CdS F-43m", "film": "MgI2", "fit": 1}, "method": "One abrupt interface between two stoichiometric slabs in vacuum, at 0 K, with the film strained to the substrate. Indices are on the axes of each space group's standard setting. Each crystal was relaxed beforehand in r²SCAN+rVV10 in VASP. The learned potential PET-MAD ranked its faces and endings, and with D3 chose the arrangement, and but for magnetic metals and some other magnets set the film's thinning and inner displacements and each slab's far face, which DFT holds as they are. r²SCAN+rVV10 in our DFT code (PAW, 480 eV, dipole correction) relaxed up to 6 Å on each side of the interface, and the same atoms of each slab alone, for up to three pairs of endings. The values are those of the pair with the highest work of separation less the cost of its two cuts, which is the potential's less what the bare slabs gain in DFT. Band edges are those of the unstrained bulk crystals in HSE06, plus any spin–orbit shift from r²SCAN in VASP, lined up by the atoms' potentials in each slab's middle, and followed to the interface along any field there.", "check_against_measurements": {"summary": "The valence offsets were compared with published measurements on 103 pairs, whatever face was measured, and the conduction offsets on 40, many of them derived from measured gaps. They were 0.91 and 0.93 eV off (root mean square). Half of the valence offsets were within 0.38 eV, but 19 missed by over 1 eV, and the worst by 3.9 eV. Sorted afterwards, those with a face that is said to be made neutral by a partly filled plane, or with a warning of a field, did no better than predicting no change, and those with a gap of over 6 eV were about 1.2 eV off. The work and the dipole are unchecked. About a fifth of the library was added after this comparison: most of its magnets, ordered alloys and semimetals, every crystal of over 24 atoms, and those with Pr, Nd or a noble gas.", "properties": {"valence offset": {"bar": "missed, with a mean error in a change of 0.92 eV, against a bar of 0.35 and 1.76 for predicting no change", "least_change_taken_as_resolved": "0.95 eV"}, "conduction offset": {"bar": "missed, with a mean error in a change of 0.70 eV, against a bar of 0.35 and 1.42 for predicting no change", "least_change_taken_as_resolved": "0.95 eV"}}}, "known_limit": "Our DFT code often warns that a k-mesh, which is shifted off Γ, lacks the crystal's symmetry. For 107 bulk crystals with that warning, the HSE06 gaps were within 0.1 eV of VASP's. Its effect on the slabs is untested.", "warnings": ["Nothing tests how far the two crystals would react in time, or whether this interface could be grown. Other faces, endings or oxygen contents can give very different values."], "caution": "Some of these results are doubtful; see the notes after them.", "substrate": {"formula": "CdS", "space_group": "F-43m", "lattice_lengths_A": [5.862, 5.862, 5.862], "face": "(111)A", "cells_in_the_ending": 4, "outer_planes_before_relaxing": "Cd₃, S₄ at 0.8 Å", "on_the_relaxed_bare_face": "each element's outermost atom lies at a depth of 0.0 Å for Cd and 0.1 Å for S", "hse06_gap_eV": 2.11, "r2scan_rvv10_gap_without_spin_orbit_coupling_eV": 1.5, "spin_orbit_coupling_included": true, "bare_ionisation_energy_eV": 5.9, "bare_electron_affinity_eV": 3.79}, "film": {"formula": "MgI2", "space_group": "P-3m1", "lattice_lengths_A": [4.155, 4.155, 6.869], "face": "(0001)", "cells_in_the_ending": 1, "outer_planes_before_relaxing": "I, Mg at 1.7 Å", "on_the_relaxed_bare_face": "each element's outermost atom lies at a depth of 0.0 Å for I and 1.7 Å for Mg", "note": "The lattice lengths are the unstrained crystal's, and the bare levels the strained film's.", "hse06_gap_eV": 4.14, "r2scan_rvv10_gap_without_spin_orbit_coupling_eV": 4.08, "spin_orbit_coupling_included": true, "bare_ionisation_energy_eV": 6.64, "bare_electron_affinity_eV": 2.5}, "fit": "4 cells of MgI₂(0001) on 4 of CdS(111)A, with [2-1-10] along [10-1], in 59.5 Å² and 92 atoms; the film is strained by −0.2% and −0.2% in the plane and +0.4% along its normal", "values": {"valence_offset_eV": -1.27, "conduction_offset_eV": 0.75, "work_of_separation_J_per_m2": 0.28, "shortest_distance_across_A": 3.35, "interface_dipole_eV": -0.54, "alignment": "straddling (type I), with the lower conduction edge in CdS and the higher valence edge in CdS"}, "standard_errors": {}, "definitions": {"valence_offset_eV": "The film's valence edge less the substrate's.", "conduction_offset_eV": "The film's conduction edge less the substrate's.", "work_of_separation_J_per_m2": "The energy to part the interface into two relaxed slabs, with the film still strained.", "shortest_distance_across_A": "The shortest distance between an atom of the substrate and one of the film.", "interface_dipole_eV": "How far joining raises the film's levels against the substrate's, from where a common vacuum level puts them."}, "search": ["the learned potential PET-MAD, with D3's dispersion, relaxed 32 placings of 2 pairs of endings, and has a work of separation of 0.29 J/m² for this one", "CdS(111)A is made neutral by a partly filled outer plane, and ends, before relaxing and in 4 cells of its face, in Cd₃, S₄ at 0.8 Å", "MgI₂ ends, before relaxing and in one cell of its face, in I, Mg at 1.7 Å"], "other_endings": ["in the same DFT with CdS ending in S, Cd₄ at 2.5 Å, which ranks 0.24 J/m² behind: valence offset −0.20 eV, conduction offset +1.83 eV, dipole −0.19 eV and work of separation 0.15 J/m², with a bare ionisation energy of 6.64 eV for CdS and I–S nearest across (its joined cell's furthest atom, of S, moved 2.58 Å; less sure, for a rearranged joined cell and a rearranged bare slab)"], "bonding": "shortest distance across 3.35 Å (I–Cd, the film's atom first); contacts within 1.17 times their covalent radii and 0.7 Å of both atoms' shortest: none", "structure": {"cell_A": [[8.29, 0.0, 0.0], [-4.145, 7.179, 0.0], [0.0, 0.0, 56.0]], "symbols": "Cd S S S S Cd Cd Cd Cd S S S S Cd Cd Cd Cd S S S S Cd Cd Cd Cd S S S S Cd Cd Cd Cd S S S S Cd Cd Cd Cd S S S S Cd Cd Cd Cd S S S S Cd Cd Cd I Mg I I Mg I I Mg I I Mg I I Mg I I Mg I I Mg I I Mg I I Mg I I Mg I I Mg I I Mg I", "substrate_atoms": 56, "positions_from_the_learned_potential_A": [[2.06, 1.18, 7.11], [2.07, 5.98, 7.92], [4.05, 2.34, 8.07], [-2.07, 6.07, 8.1], [0.08, 2.34, 8.09], [3.98, 7.07, 9.04], [6.21, 3.57, 8.72], [0.17, 7.08, 9.03], [2.07, 3.78, 9.03], [4.14, 7.18, 11.54], [6.22, 3.59, 11.33], [0.0, 7.18, 11.54], [2.07, 3.6, 11.54], [2.07, 1.2, 12.32], [-0.0, 4.79, 12.32], [6.22, 1.2, 12.32], [4.15, 4.79, 12.32], [2.07, 1.2, 14.86], [-0.0, 4.79, 14.86], [6.22, 1.2, 14.86], [4.15, 4.79, 14.86], [4.15, 2.39, 15.7], [2.07, 5.98, 15.7], [-0.0, 2.39, 15.7], [-2.07, 5.98, 15.7], [4.15, 2.39, 18.24], [2.07, 5.98, 18.24], [-0.0, 2.39, 18.24], [-2.07, 5.98, 18.24], [-2.07, 3.59, 19.09], [-0.0, 0.0, 19.09], [2.07, 3.59, 19.09], [4.15, 0.0, 19.09], [-2.07, 3.59, 21.63], [-0.0, 0.0, 21.63], [2.07, 3.59, 21.63], [4.15, 0.0, 21.63], [0.0, 4.79, 22.47], [2.07, 1.2, 22.47], [4.15, 4.79, 22.47], [6.22, 1.2, 22.47], [-0.01, 4.78, 25.02], [2.07, 1.19, 24.99], [4.14, 4.78, 24.98], [6.21, 1.19, 24.98], [2.09, 5.99, 25.89], [4.14, 2.39, 25.8], [-2.1, 5.99, 25.88], [-0.01, 2.36, 25.89], [2.25, 6.09, 28.41], [4.13, 2.4, 28.36], [-2.27, 6.09, 28.4], [-0.01, 2.18, 28.41], [-1.94, 3.67, 28.58], [-0.01, 7.02, 28.58], [1.92, 3.67, 28.58], [-2.13, 5.98, 48.89], [2.02, 1.2, 47.24], [4.09, 0.0, 45.57], [-2.13, 5.99, 42.05], [2.02, 1.2, 40.38], [4.09, 0.0, 38.71], [-2.11, 5.98, 35.21], [2.0, 1.18, 33.54], [-0.04, 7.18, 31.9], [2.02, 5.98, 48.89], [6.16, 1.2, 47.24], [8.23, 0.0, 45.57], [2.02, 5.99, 42.05], [6.16, 1.2, 40.38], [8.24, 0.0, 38.71], [2.03, 5.98, 35.22], [6.22, 1.18, 33.54], [8.26, 0.0, 31.85], [-0.06, 2.39, 48.89], [-0.06, 4.79, 47.24], [2.02, 3.59, 45.57], [-0.05, 2.4, 42.05], [-0.05, 4.79, 40.38], [2.02, 3.59, 38.71], [-0.04, 2.4, 35.21], [-0.04, 4.79, 33.57], [2.03, 3.59, 31.9], [4.09, 2.39, 48.89], [4.09, 4.79, 47.24], [6.16, 3.59, 45.57], [4.09, 2.4, 42.05], [4.09, 4.79, 40.38], [6.16, 3.59, 38.71], [4.11, 2.4, 35.16], [4.1, 4.84, 33.54], [6.18, 3.6, 31.91]], "relaxed_positions_A": [[2.06, 1.18, 7.11], [2.07, 5.98, 7.92], [4.05, 2.34, 8.07], [-2.07, 6.07, 8.1], [0.08, 2.34, 8.09], [3.98, 7.07, 9.04], [6.21, 3.57, 8.72], [0.17, 7.08, 9.03], [2.07, 3.78, 9.03], [4.14, 7.18, 11.54], [6.22, 3.59, 11.33], [0.0, 7.18, 11.54], [2.07, 3.6, 11.54], [2.07, 1.2, 12.32], [0.0, 4.79, 12.32], [6.22, 1.2, 12.32], [4.15, 4.79, 12.32], [2.07, 1.2, 14.86], [0.0, 4.79, 14.86], [6.22, 1.2, 14.86], [4.15, 4.79, 14.86], [4.15, 2.39, 15.7], [2.07, 5.98, 15.7], [0.0, 2.39, 15.7], [-2.07, 5.98, 15.7], [4.15, 2.39, 18.24], [2.07, 5.98, 18.24], [0.0, 2.39, 18.24], [-2.07, 5.98, 18.24], [-2.07, 3.59, 19.09], [0.0, 0.0, 19.09], [2.07, 3.59, 19.09], [4.15, 0.0, 19.09], [-2.07, 3.59, 21.63], [0.0, 0.0, 21.63], [2.07, 3.59, 21.63], [4.15, 0.0, 21.63], [0.0, 4.79, 22.47], [2.07, 1.2, 22.47], [4.15, 4.79, 22.47], [6.22, 1.2, 22.47], [-0.01, 4.78, 25.04], [2.06, 1.2, 25.0], [4.14, 4.79, 25.0], [6.21, 1.19, 25.0], [2.09, 6.0, 25.88], [4.14, 2.39, 25.8], [-2.11, 6.0, 25.88], [-0.01, 2.36, 25.88], [2.24, 6.09, 28.42], [4.14, 2.39, 28.37], [-2.28, 6.1, 28.42], [-0.01, 2.18, 28.42], [-1.95, 3.67, 28.55], [-0.02, 7.02, 28.55], [1.93, 3.67, 28.55], [-2.12, 5.98, 48.94], [2.02, 1.19, 47.28], [4.1, 0.0, 45.62], [-2.12, 5.99, 42.1], [2.03, 1.2, 40.43], [4.1, 0.0, 38.75], [-2.11, 5.99, 35.23], [2.0, 1.18, 33.54], [-0.04, 7.18, 31.9], [2.03, 5.98, 48.94], [6.17, 1.19, 47.28], [8.24, 0.0, 45.62], [2.03, 5.99, 42.1], [6.17, 1.2, 40.43], [8.25, 0.0, 38.75], [2.04, 5.98, 35.23], [6.22, 1.18, 33.53], [8.25, 0.0, 31.84], [-0.05, 2.39, 48.94], [-0.05, 4.78, 47.28], [2.02, 3.59, 45.62], [-0.04, 2.4, 42.1], [-0.04, 4.79, 40.43], [2.03, 3.59, 38.75], [-0.04, 2.4, 35.23], [-0.04, 4.79, 33.57], [2.03, 3.6, 31.9], [4.1, 2.39, 48.94], [4.1, 4.78, 47.28], [6.17, 3.59, 45.62], [4.1, 2.4, 42.1], [4.1, 4.79, 40.43], [6.17, 3.59, 38.75], [4.11, 2.39, 35.18], [4.11, 4.83, 33.54], [6.19, 3.6, 31.9]], "largest_force_eV_per_A": 0.03}, "notes_on_the_results": {"warnings": ["CdS's bare levels, and so the dipole, are those of its partly filled plane, and may be far from a real surface's. So may the line-up, where the crystals hardly bond."]}, "run_times": ["structure search with the learned potential PET-MAD and D3 (92 atoms): 181 s on 16 vCPUs (AMD EPYC).", "r²SCAN+rVV10 potentials and edges of a bulk crystal in our DFT code, 2 runs (2 to 3 atoms): 5 to 13 s each on 16 vCPUs (AMD EPYC, Intel Xeon).", "HSE06 band edges of a bulk crystal in our DFT code, 2 runs (2 to 3 atoms): 6 to 7 s each on 16 vCPUs (AMD EPYC, Intel Xeon).", "r²SCAN+rVV10 relaxation of a slab in our DFT code, 5 runs (36 to 92 atoms): 30 to 90 s each on 16 vCPUs (AMD EPYC).", "r²SCAN+rVV10 single point of a slab in our DFT code, 5 runs (36 to 92 atoms): 26 to 202 s each on 16 vCPUs (AMD EPYC, Intel Xeon)."]}